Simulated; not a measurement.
{"material": "F-43m BeSe(110) on Pnma InSbS₃(001)", "family": "junctions of semiconductors and insulators", "design": {"substrate": "InSbS3", "film": "BeSe", "fit": 1}, "method": "One abrupt interface between two stoichiometric slabs in vacuum, at 0 K, with the film strained to the substrate. Indices are on the axes of each space group's standard setting. Each crystal was relaxed beforehand in r²SCAN+rVV10 in VASP. The learned potential PET-MAD ranked its faces and endings, and with D3 chose the arrangement, and but for magnetic metals and some other magnets set the film's thinning and inner displacements and each slab's far face, which DFT holds as they are. r²SCAN+rVV10 in our DFT code (PAW, 480 eV, dipole correction) relaxed up to 6 Å on each side of the interface, and the same atoms of each slab alone, for up to three pairs of endings. The values are those of the pair with the highest work of separation less the cost of its two cuts, which is the potential's less what the bare slabs gain in DFT. Band edges are those of the unstrained bulk crystals in HSE06, plus any spin–orbit shift from r²SCAN in VASP, lined up by the atoms' potentials in each slab's middle, and followed to the interface along any field there.", "check_against_measurements": {"summary": "The valence offsets were compared with published measurements on 103 pairs, whatever face was measured, and the conduction offsets on 40, many of them derived from measured gaps. They were 0.91 and 0.93 eV off (root mean square). Half of the valence offsets were within 0.38 eV, but 19 missed by over 1 eV, and the worst by 3.9 eV. Sorted afterwards, those with a face that is said to be made neutral by a partly filled plane, or with a warning of a field, did no better than predicting no change, and those with a gap of over 6 eV were about 1.2 eV off. The work and the dipole are unchecked. About a fifth of the library was added after this comparison: most of its magnets, ordered alloys and semimetals, every crystal of over 24 atoms, and those with Pr, Nd or a noble gas.", "properties": {"valence offset": {"bar": "missed, with a mean error in a change of 0.92 eV, against a bar of 0.35 and 1.76 for predicting no change", "least_change_taken_as_resolved": "0.95 eV"}, "conduction offset": {"bar": "missed, with a mean error in a change of 0.70 eV, against a bar of 0.35 and 1.42 for predicting no change", "least_change_taken_as_resolved": "0.95 eV"}}}, "known_limit": "Our DFT code often warns that a k-mesh, which is shifted off Γ, lacks the crystal's symmetry. For 107 bulk crystals with that warning, the HSE06 gaps were within 0.1 eV of VASP's. Its effect on the slabs is untested.", "warnings": ["Nothing tests how far the two crystals would react in time, or whether this interface could be grown. Other faces, endings or oxygen contents can give very different values."], "substrate": {"formula": "InSbS3", "space_group": "Pnma", "lattice_lengths_A": [9.315, 3.827, 13.332], "face": "(001)", "cells_in_the_ending": 1, "outer_planes_before_relaxing": "S, Sb at 0.8 Å, S at 1.2 Å, In at 2.2 Å", "on_the_relaxed_bare_face": "each element's outermost atom lies at a depth of 0.0 Å for S, 0.9 Å for Sb and 2.0 Å for In", "hse06_gap_eV": 2.15, "r2scan_rvv10_gap_without_spin_orbit_coupling_eV": 1.7, "spin_orbit_coupling_included": true, "bare_ionisation_energy_eV": 6.54, "bare_electron_affinity_eV": 4.38}, "film": {"formula": "BeSe", "space_group": "F-43m", "lattice_lengths_A": [5.156, 5.156, 5.156], "face": "(110)", "cells_in_the_ending": 1, "outer_planes_before_relaxing": "BeSe, BeSe at 1.8 Å", "on_the_relaxed_bare_face": "each element's outermost atom lies at a depth of 0.0 Å for Se and 0.6 Å for Be", "note": "The lattice lengths are the unstrained crystal's, and the bare levels the strained film's.", "hse06_gap_eV": 3.34, "r2scan_rvv10_gap_without_spin_orbit_coupling_eV": 3.06, "spin_orbit_coupling_included": true, "bare_ionisation_energy_eV": 6.3, "bare_electron_affinity_eV": 2.96}, "fit": "8 cells of BeSe(110) on 4 of InSbS₃(001), with [1-12] along [1-20], in 142.6 Å² and 280 atoms; the film is strained by −0.2% and −5.0% in the plane and +2.0% along its normal", "values": {"valence_offset_eV": 0.19, "conduction_offset_eV": 1.38, "work_of_separation_J_per_m2": 0.17, "shortest_distance_across_A": 3.32, "interface_dipole_eV": -0.05, "alignment": "staggered (type II), with the lower conduction edge in InSbS₃ and the higher valence edge in BeSe"}, "standard_errors": {}, "definitions": {"valence_offset_eV": "The film's valence edge less the substrate's.", "conduction_offset_eV": "The film's conduction edge less the substrate's.", "work_of_separation_J_per_m2": "The energy to part the interface into two relaxed slabs, with the film still strained.", "shortest_distance_across_A": "The shortest distance between an atom of the substrate and one of the film.", "interface_dipole_eV": "How far joining raises the film's levels against the substrate's, from where a common vacuum level puts them."}, "search": ["the learned potential PET-MAD, with D3's dispersion, relaxed 32 placings, and has a work of separation of 0.18 J/m² for this one", "InSbS₃ ends, before relaxing and in one cell of its face, in S, Sb at 0.8 Å, S at 1.2 Å, In at 2.2 Å", "BeSe ends, before relaxing and in one cell of its face, in BeSe, BeSe at 1.8 Å"], "other_endings": [], "bonding": "shortest distance across 3.32 Å (Se–S, the film's atom first); contacts within 1.17 times their covalent radii and 0.7 Å of both atoms' shortest: none", "structure": {"cell_A": [[7.654, 9.315, 0.0], [-7.654, 9.315, 0.0], [0.0, 0.0, 51.84]], "symbols": "S Sb S In S S In S Sb S S Sb S In S S In S Sb S S Sb S In S S In S Sb S S Sb S In S S In S Sb S S Sb S In S S In S Sb S S Sb S In S S In S Sb S S Sb S In S S In S Sb S S Sb S In S S In S Sb S S Sb S In S S In S Sb S S Sb S In S S In S Sb S S Sb S In S S In S Sb S S Sb S In S S In S Sb S Be Se Be Se Be Se Be Se Be Se Be Se Be Se Be Se Be Se Be Se Be Se Be Se Be Se Be Se Be Se Be Se Be Se Be Se Be Se Be Se Be Se Be Se Be Se Be Se Be Se Be Se Be Se Be Se Be Se Be Se Be Se Be Se Be Se Be Se Be Se Be Se Be Se Be Se Be Se Be Se Be Se Be Se Be Se Be Se Be Se Be Se Be Se Be Se Be Se Be Se Be Se Be Se Be Se Be Se Be Se Be Se Be Se Be Se Be Se Be Se Be Se Be Se Be Se Be Se Be Se Be Se Be Se Be Se Be Se Be Se Be Se Be Se Be Se Be Se Be Se Be Se Be Se Be Se Be Se Be Se", "substrate_atoms": 120, "positions_from_the_learned_potential_A": [[-0.96, 16.96, 6.64], [4.79, 9.11, 7.57], [-2.87, 13.84, 7.77], [-0.95, 15.28, 8.65], [-0.96, 10.77, 9.21], [4.79, 7.77, 9.63], [-2.87, 12.61, 9.99], [-0.95, 14.03, 10.93], [-0.96, 9.54, 11.39], [-2.87, 11.09, 12.13], [4.78, 6.43, 13.29], [-0.96, 14.21, 14.07], [-0.96, 9.35, 14.49], [4.78, 7.91, 15.44], [-2.87, 12.49, 15.82], [-0.96, 15.45, 16.27], [-0.96, 10.71, 16.65], [4.78, 9.28, 17.6], [-2.87, 13.73, 18.02], [-0.96, 12.2, 18.8], [-0.96, 16.86, 19.96], [4.8, 9.1, 20.69], [-2.88, 13.94, 21.16], [-0.95, 15.34, 22.08], [-0.95, 10.85, 22.45], [4.78, 7.88, 22.89], [-2.85, 12.71, 23.41], [-0.94, 14.15, 24.32], [-0.98, 9.54, 24.53], [-2.94, 11.03, 25.32], [2.87, 7.65, 6.64], [0.96, 9.11, 7.57], [0.96, 4.52, 7.77], [2.87, 5.96, 8.65], [-4.78, 10.77, 9.21], [0.96, 7.77, 9.63], [0.96, 3.29, 9.99], [2.88, 4.71, 10.93], [-4.78, 9.54, 11.39], [0.96, 1.77, 12.13], [0.96, 6.43, 13.29], [2.87, 4.9, 14.07], [-4.78, 9.35, 14.49], [0.96, 7.91, 15.44], [0.96, 3.18, 15.82], [2.87, 6.14, 16.27], [-4.78, 10.71, 16.65], [0.96, 9.28, 17.6], [0.96, 4.42, 18.02], [-4.78, 12.2, 18.8], [2.87, 7.54, 19.96], [0.95, 9.09, 20.69], [0.96, 4.61, 21.16], [2.86, 6.05, 22.11], [-4.79, 10.8, 22.35], [0.96, 7.88, 22.9], [0.96, 3.37, 23.41], [2.87, 4.8, 24.32], [-4.8, 9.47, 24.42], [0.99, 1.65, 25.31], [-4.78, 7.65, 6.64], [-6.69, 9.11, 7.57], [0.96, 13.84, 7.77], [-4.78, 5.96, 8.65], [2.87, 10.77, 9.21], [0.96, 17.09, 9.63], [0.96, 12.61, 9.99], [2.88, 14.03, 10.93], [2.87, 9.54, 11.39], [0.96, 11.09, 12.13], [0.96, 15.74, 13.29], [2.87, 14.21, 14.07], [2.87, 9.35, 14.49], [0.96, 17.23, 15.44], [0.96, 12.49, 15.82], [-4.78, 6.14, 16.27], [2.87, 10.71, 16.65], [-6.7, 9.28, 17.6], [0.96, 13.73, 18.02], [2.87, 12.2, 18.8], [-4.78, 7.54, 19.96], [-6.68, 9.13, 20.7], [0.96, 13.91, 21.16], [-4.77, 6.0, 22.08], [2.87, 10.87, 22.47], [0.97, 17.17, 22.86], [0.96, 12.68, 23.43], [2.88, 14.12, 24.31], [2.88, 9.53, 24.53], [0.92, 11.01, 25.44], [-0.96, 7.65, 6.64], [-2.86, 9.11, 7.57], [-2.87, 4.52, 7.77], [-0.95, 5.96, 8.65], [-0.96, 1.45, 9.21], [-2.87, 7.77, 9.63], [4.79, 12.61, 9.99], [-0.95, 4.71, 10.93], [6.7, 9.54, 11.39], [4.78, 11.09, 12.13], [-2.87, 6.43, 13.29], [-0.96, 4.9, 14.07], [6.7, 9.35, 14.49], [-2.87, 7.91, 15.44], [4.78, 12.49, 15.82], [-0.96, 6.14, 16.27], [-0.96, 1.4, 16.65], [-2.87, 9.28, 17.6], [-2.87, 4.42, 18.02], [-0.96, 2.89, 18.8], [-0.96, 7.54, 19.96], [-2.88, 9.11, 20.7], [-2.86, 4.59, 21.15], [-0.96, 6.03, 22.1], [-0.96, 1.51, 22.39], [-2.86, 7.86, 22.87], [4.78, 12.66, 23.42], [-0.95, 4.79, 24.32], [6.71, 9.48, 24.45], [4.85, 10.97, 25.41], [-0.45, 10.3, 44.63], [0.98, 8.81, 45.2], [2.05, 9.05, 43.26], [-1.99, 9.94, 43.17], [-0.8, 10.21, 41.32], [0.88, 8.78, 41.35], [2.06, 9.05, 39.49], [-2.0, 9.95, 39.49], [-0.81, 10.21, 37.63], [0.87, 8.78, 37.63], [2.06, 9.05, 35.77], [-2.0, 9.95, 35.77], [-0.81, 10.21, 33.92], [0.87, 8.78, 33.92], [2.07, 9.04, 32.09], [-1.99, 9.94, 32.07], [-0.8, 10.2, 30.19], [0.88, 8.77, 30.25], [2.42, 9.14, 28.8], [-1.87, 9.95, 28.28], [-4.28, 5.64, 44.63], [-2.85, 4.15, 45.2], [-1.78, 4.39, 43.26], [1.83, 14.6, 43.17], [3.02, 14.87, 41.32], [-2.94, 4.12, 41.35], [-1.77, 4.39, 39.49], [1.83, 14.6, 39.49], [3.01, 14.87, 37.63], [-2.95, 4.12, 37.63], [-1.77, 4.39, 35.77], [1.83, 14.6, 35.77], [3.01, 14.87, 33.92], [-2.95, 4.12, 33.92], [-1.76, 4.4, 32.09], [1.83, 14.6, 32.06], [2.98, 14.86, 30.14], [-2.96, 4.13, 30.24], [-1.43, 4.49, 28.77], [1.93, 14.62, 28.19], [-1.41, 13.79, 44.63], [0.02, 12.3, 45.2], [1.09, 12.54, 43.26], [-2.95, 13.44, 43.17], [-1.76, 13.71, 41.32], [-0.07, 12.27, 41.35], [1.1, 12.54, 39.49], [-2.95, 13.44, 39.49], [-1.77, 13.71, 37.63], [-0.08, 12.27, 37.63], [1.1, 12.54, 35.77], [-2.95, 13.44, 35.77], [-1.77, 13.71, 33.92], [-0.08, 12.27, 33.92], [1.11, 12.54, 32.09], [-2.95, 13.44, 32.05], [-1.8, 13.7, 30.14], [-0.09, 12.27, 30.24], [1.43, 12.63, 28.77], [-2.84, 13.47, 28.19], [-5.23, 9.14, 44.63], [-3.81, 7.64, 45.2], [-2.74, 7.88, 43.26], [-6.78, 8.78, 43.17], [-5.59, 9.05, 41.32], [-3.9, 7.62, 41.35], [-2.73, 7.88, 39.49], [-6.78, 8.78, 39.49], [-5.6, 9.05, 37.63], [-3.91, 7.62, 37.63], [-2.73, 7.88, 35.77], [-6.78, 8.78, 35.77], [-5.6, 9.05, 33.92], [-3.91, 7.62, 33.92], [-2.72, 7.88, 32.09], [-6.76, 8.78, 32.05], [-5.61, 9.05, 30.14], [-3.92, 7.61, 30.23], [-2.36, 7.95, 28.8], [-6.7, 8.8, 28.2], [5.29, 7.97, 44.63], [-0.94, 15.79, 45.2], [0.13, 16.03, 43.26], [3.75, 7.62, 43.17], [4.94, 7.88, 41.32], [-1.03, 15.77, 41.35], [0.14, 16.03, 39.49], [3.74, 7.62, 39.49], [4.93, 7.88, 37.63], [-1.04, 15.77, 37.63], [0.14, 16.03, 35.77], [3.74, 7.62, 35.77], [4.93, 7.88, 33.92], [-1.04, 15.77, 33.92], [0.15, 16.04, 32.08], [3.76, 7.61, 32.05], [4.92, 7.89, 30.13], [-1.04, 15.76, 30.22], [0.49, 16.1, 28.75], [3.84, 7.65, 28.18], [1.46, 3.31, 44.63], [-4.76, 11.14, 45.2], [-3.69, 11.38, 43.26], [-0.08, 2.96, 43.17], [1.11, 3.23, 41.32], [-4.86, 11.11, 41.35], [-3.68, 11.38, 39.49], [-0.08, 2.96, 39.49], [1.1, 3.23, 37.63], [-4.87, 11.11, 37.63], [-3.68, 11.38, 35.77], [-0.08, 2.96, 35.77], [1.1, 3.23, 33.92], [-4.87, 11.11, 33.92], [-3.68, 11.38, 32.08], [-0.07, 2.96, 32.06], [1.09, 3.23, 30.15], [-4.86, 11.11, 30.21], [-3.32, 11.47, 28.74], [0.0, 3.01, 28.24], [4.33, 11.46, 44.63], [5.76, 9.97, 45.2], [6.83, 10.21, 43.26], [2.79, 11.11, 43.17], [3.98, 11.38, 41.32], [5.67, 9.94, 41.35], [6.84, 10.21, 39.49], [2.79, 11.11, 39.49], [3.97, 11.38, 37.63], [5.66, 9.95, 37.63], [6.84, 10.21, 35.77], [2.79, 11.11, 35.77], [3.97, 11.38, 33.92], [5.66, 9.95, 33.92], [6.86, 10.21, 32.09], [2.79, 11.11, 32.07], [3.98, 11.38, 30.19], [5.67, 9.94, 30.24], [-0.46, 1.0, 28.77], [2.89, 11.14, 28.3], [0.51, 6.81, 44.63], [1.93, 5.31, 45.2], [3.0, 5.55, 43.26], [-1.04, 6.45, 43.17], [0.15, 6.72, 41.32], [1.84, 5.29, 41.35], [3.01, 5.56, 39.49], [-1.04, 6.45, 39.49], [0.14, 6.72, 37.63], [1.83, 5.29, 37.63], [3.01, 5.56, 35.77], [-1.04, 6.45, 35.77], [0.14, 6.72, 33.92], [1.83, 5.29, 33.92], [3.02, 5.56, 32.08], [-1.03, 6.45, 32.05], [0.13, 6.71, 30.14], [1.84, 5.29, 30.22], [3.37, 5.64, 28.73], [-0.94, 6.48, 28.19]], "relaxed_positions_A": [[-0.96, 16.96, 6.64], [4.79, 9.11, 7.57], [-2.87, 13.84, 7.77], [-0.95, 15.28, 8.65], [-0.96, 10.77, 9.21], [4.79, 7.77, 9.63], [-2.87, 12.61, 9.99], [-0.95, 14.03, 10.93], [-0.96, 9.54, 11.39], [-2.87, 11.09, 12.13], [4.78, 6.43, 13.29], [-0.96, 14.21, 14.07], [-0.96, 9.35, 14.49], [4.78, 7.91, 15.44], [-2.87, 12.49, 15.82], [-0.96, 15.45, 16.27], [-0.96, 10.71, 16.65], [4.78, 9.28, 17.6], [-2.87, 13.73, 18.02], [-0.96, 12.2, 18.8], [-0.96, 16.86, 19.96], [4.79, 9.1, 20.68], [-2.88, 13.94, 21.17], [-0.95, 15.35, 22.09], [-0.96, 10.88, 22.46], [4.77, 7.88, 22.89], [-2.86, 12.71, 23.41], [-0.95, 14.15, 24.33], [-0.98, 9.57, 24.54], [-2.94, 11.04, 25.35], [2.87, 7.65, 6.64], [0.96, 9.11, 7.57], [0.96, 4.52, 7.77], [2.87, 5.96, 8.65], [-4.78, 10.77, 9.21], [0.96, 7.77, 9.63], [0.96, 3.29, 9.99], [2.88, 4.71, 10.93], [-4.78, 9.54, 11.39], [0.96, 1.77, 12.13], [0.96, 6.43, 13.29], [2.87, 4.9, 14.07], [-4.78, 9.35, 14.49], [0.96, 7.91, 15.44], [0.96, 3.18, 15.82], [2.87, 6.14, 16.27], [-4.78, 10.71, 16.65], [0.96, 9.28, 17.6], [0.96, 4.42, 18.02], [-4.78, 12.2, 18.8], [2.87, 7.54, 19.96], [0.95, 9.08, 20.69], [0.96, 4.61, 21.17], [2.86, 6.05, 22.11], [-4.79, 10.83, 22.38], [0.95, 7.88, 22.9], [0.96, 3.36, 23.41], [2.86, 4.81, 24.32], [-4.8, 9.49, 24.44], [0.99, 1.66, 25.34], [-4.78, 7.65, 6.64], [-6.69, 9.11, 7.57], [0.96, 13.84, 7.77], [-4.78, 5.96, 8.65], [2.87, 10.77, 9.21], [0.96, 17.09, 9.63], [0.96, 12.61, 9.99], [2.88, 14.03, 10.93], [2.87, 9.54, 11.39], [0.96, 11.09, 12.13], [0.96, 15.74, 13.29], [2.87, 14.21, 14.07], [2.87, 9.35, 14.49], [0.96, 17.23, 15.44], [0.96, 12.49, 15.82], [-4.78, 6.14, 16.27], [2.87, 10.71, 16.65], [-6.7, 9.28, 17.6], [0.96, 13.73, 18.02], [2.87, 12.2, 18.8], [-4.78, 7.54, 19.96], [-6.69, 9.12, 20.69], [0.96, 13.91, 21.17], [-4.77, 6.02, 22.09], [2.87, 10.88, 22.49], [0.96, 17.18, 22.87], [0.96, 12.69, 23.45], [2.88, 14.13, 24.33], [2.88, 9.55, 24.54], [0.92, 11.02, 25.45], [-0.96, 7.65, 6.64], [-2.86, 9.11, 7.57], [-2.87, 4.52, 7.77], [-0.95, 5.96, 8.65], [-0.96, 1.45, 9.21], [-2.87, 7.77, 9.63], [4.79, 12.61, 9.99], [-0.95, 4.71, 10.93], [6.7, 9.54, 11.39], [4.78, 11.09, 12.13], [-2.87, 6.43, 13.29], [-0.96, 4.9, 14.07], [6.7, 9.35, 14.49], [-2.87, 7.91, 15.44], [4.78, 12.49, 15.82], [-0.96, 6.14, 16.27], [-0.96, 1.4, 16.65], [-2.87, 9.28, 17.6], [-2.87, 4.42, 18.02], [-0.96, 2.89, 18.8], [-0.96, 7.54, 19.96], [-2.88, 9.1, 20.69], [-2.86, 4.59, 21.17], [-0.96, 6.03, 22.11], [-0.96, 1.53, 22.41], [-2.86, 7.86, 22.87], [4.79, 12.67, 23.44], [-0.96, 4.79, 24.33], [6.71, 9.5, 24.46], [4.85, 10.97, 25.43], [-0.44, 10.3, 44.66], [0.98, 8.8, 45.22], [2.05, 9.05, 43.29], [-1.99, 9.94, 43.2], [-0.8, 10.21, 41.34], [0.89, 8.78, 41.38], [2.06, 9.05, 39.52], [-1.99, 9.94, 39.52], [-0.81, 10.21, 37.66], [0.88, 8.78, 37.66], [2.06, 9.05, 35.8], [-1.99, 9.94, 35.8], [-0.81, 10.21, 33.94], [0.88, 8.78, 33.94], [2.08, 9.04, 32.11], [-1.99, 9.94, 32.08], [-0.8, 10.2, 30.21], [0.89, 8.77, 30.27], [2.41, 9.13, 28.8], [-1.87, 9.94, 28.29], [-4.27, 5.64, 44.66], [-2.84, 4.15, 45.22], [-1.77, 4.39, 43.29], [1.84, 14.6, 43.2], [3.03, 14.87, 41.34], [-2.94, 4.12, 41.38], [-1.76, 4.39, 39.52], [1.84, 14.6, 39.52], [3.02, 14.87, 37.66], [-2.95, 4.12, 37.66], [-1.76, 4.39, 35.8], [1.84, 14.6, 35.8], [3.02, 14.87, 33.94], [-2.95, 4.12, 33.94], [-1.76, 4.39, 32.11], [1.84, 14.6, 32.07], [2.99, 14.86, 30.15], [-2.96, 4.13, 30.26], [-1.45, 4.49, 28.77], [1.92, 14.62, 28.2], [-1.4, 13.79, 44.66], [0.03, 12.3, 45.22], [1.1, 12.54, 43.29], [-2.94, 13.43, 43.2], [-1.75, 13.7, 41.34], [-0.07, 12.27, 41.38], [1.11, 12.54, 39.52], [-2.95, 13.44, 39.52], [-1.76, 13.7, 37.66], [-0.08, 12.27, 37.66], [1.11, 12.54, 35.8], [-2.95, 13.44, 35.8], [-1.76, 13.7, 33.94], [-0.08, 12.27, 33.94], [1.11, 12.54, 32.11], [-2.94, 13.44, 32.07], [-1.79, 13.7, 30.15], [-0.09, 12.27, 30.26], [1.42, 12.63, 28.77], [-2.84, 13.46, 28.2], [-5.23, 9.13, 44.66], [-3.8, 7.64, 45.22], [-2.73, 7.88, 43.29], [-6.77, 8.78, 43.2], [-5.58, 9.05, 41.34], [-3.89, 7.61, 41.38], [-2.72, 7.88, 39.52], [-6.77, 8.78, 39.52], [-5.59, 9.05, 37.66], [-3.9, 7.61, 37.66], [-2.72, 7.88, 35.8], [-6.77, 8.78, 35.8], [-5.59, 9.05, 33.94], [-3.9, 7.61, 33.94], [-2.72, 7.88, 32.1], [-6.76, 8.78, 32.07], [-5.6, 9.05, 30.15], [-3.92, 7.6, 30.25], [-2.37, 7.94, 28.8], [-6.7, 8.8, 28.2], [5.3, 7.97, 44.66], [-0.93, 15.79, 45.22], [0.14, 16.03, 43.29], [3.75, 7.61, 43.2], [4.94, 7.88, 41.34], [-1.02, 15.76, 41.38], [0.15, 16.03, 39.52], [3.75, 7.61, 39.52], [4.93, 7.88, 37.66], [-1.03, 15.76, 37.66], [0.15, 16.03, 35.8], [3.75, 7.61, 35.8], [4.93, 7.88, 33.94], [-1.03, 15.76, 33.94], [0.15, 16.04, 32.1], [3.77, 7.61, 32.06], [4.92, 7.88, 30.14], [-1.04, 15.76, 30.24], [0.48, 16.1, 28.75], [3.84, 7.65, 28.19], [1.47, 3.31, 44.66], [-4.76, 11.13, 45.22], [-3.69, 11.37, 43.29], [-0.07, 2.96, 43.2], [1.12, 3.23, 41.34], [-4.85, 11.11, 41.38], [-3.68, 11.38, 39.52], [-0.08, 2.96, 39.52], [1.11, 3.22, 37.66], [-4.86, 11.11, 37.66], [-3.68, 11.38, 35.8], [-0.08, 2.96, 35.8], [1.11, 3.22, 33.94], [-4.86, 11.11, 33.94], [-3.68, 11.38, 32.1], [-0.06, 2.96, 32.08], [1.1, 3.23, 30.17], [-4.86, 11.11, 30.23], [-3.33, 11.46, 28.74], [0.0, 3.01, 28.25], [4.34, 11.46, 44.66], [5.77, 9.97, 45.22], [6.84, 10.21, 43.29], [2.8, 11.11, 43.2], [3.99, 11.38, 41.34], [5.67, 9.94, 41.38], [6.85, 10.21, 39.52], [2.79, 11.11, 39.52], [3.98, 11.38, 37.66], [5.66, 9.94, 37.66], [6.85, 10.21, 35.8], [2.79, 11.11, 35.8], [3.98, 11.38, 33.94], [5.66, 9.94, 33.94], [6.86, 10.21, 32.11], [2.8, 11.11, 32.09], [3.98, 11.38, 30.2], [5.67, 9.94, 30.25], [-0.47, 1.0, 28.77], [2.89, 11.14, 28.31], [0.51, 6.8, 44.66], [1.94, 5.31, 45.22], [3.01, 5.55, 43.29], [-1.03, 6.45, 43.2], [0.16, 6.72, 41.34], [1.85, 5.28, 41.38], [3.02, 5.55, 39.52], [-1.03, 6.45, 39.52], [0.15, 6.72, 37.66], [1.84, 5.29, 37.66], [3.02, 5.55, 35.8], [-1.03, 6.45, 35.8], [0.15, 6.72, 33.94], [1.84, 5.29, 33.94], [3.02, 5.56, 32.1], [-1.02, 6.45, 32.07], [0.14, 6.71, 30.15], [1.85, 5.29, 30.23], [3.36, 5.63, 28.73], [-0.94, 6.48, 28.2]], "largest_force_eV_per_A": 0.017}, "run_times": ["structure search with the learned potential PET-MAD and D3 (280 atoms): 584 s on 16 vCPUs (AMD EPYC).", "r²SCAN+rVV10 potentials and edges of a bulk crystal in our DFT code, 2 runs (2 to 20 atoms): 5 to 7 s each on 16 vCPUs (Intel Xeon).", "HSE06 band edges of a bulk crystal in our DFT code, 2 runs (2 to 20 atoms): 9 to 15 s each on 16 vCPUs (AMD EPYC).", "r²SCAN+rVV10 relaxation of a slab in our DFT code, 3 runs (120 to 280 atoms): 142 to 746 s each on 16 vCPUs (Intel Xeon).", "r²SCAN+rVV10 single point of a slab in our DFT code, 3 runs (120 to 280 atoms): 73 to 366 s each on 16 vCPUs (Intel Xeon)."]}